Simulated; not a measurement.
{"title": "O dissolved in NiSi₂, between its sites and at its vacancies", "series": ["Light impurities in NiSi₂, at Ni vacancies", "Light impurities in NiSi₂, at Si vacancies", "Light impurities in NiSi₂, between the sites", "O in silicides, at vacancies", "O in silicides, between the sites"], "method": "Plane-wave PAW DFT in VASP 6.6.1, in a neutral periodic cell of the ideal crystal, of fixed size, with no spin–orbit coupling. The supercells have no spin, though PBEsol tested the guest's main structures for a moment. The learned potentials PET-MAD-S 1.6 and PET-OMAD-S 1.0 proposed structures and shaped the optimiser's steps, and give none of the values. r²SCAN relaxed them with quicker settings: a coarse 2×2×2 k-mesh, a smearing of 0.2 eV, a cutoff of 400 eV, and softer PAW datasets, some with fewer semicore shells. Those also gave the guest's force constants, by central differences with the host held still. Its final energies are single points at 500 eV, with the recommended or harder datasets, on a 4×4×4 mesh in the coarse mesh's density (Harris's energy), extrapolated from a smearing of 0.1 eV to none. For those each structure was given any symmetry that it had within 0.1 Å, and stretched to those datasets' lattice, which was relaxed at 800 eV. r²SCAN+rVV10, PBEsol and RPBE gave single points at those structures on the coarse mesh, stretched to each one's own lattice (for r²SCAN+rVV10 only to first order, by the pressure), and take r²SCAN's correction for the mesh and its force constants. Each relaxed its own gases and elements.", "search": "Each potential relaxed the guest from starts all over the crystal and within 2.8 Å of each vacancy, and shook the lowest forms. Forms with a neighbour of another element in the vacancy, and the guest at that neighbour's site, were also sought. r²SCAN screened the unlike low ones by single points, and relaxed the likeliest. A lower form can be missed, and the guest meets no other defect or guest. Twenty random cases were searched again, harder and from another seed but with the same potentials. They gave no lower interstitial, and one trap that was 0.04 eV lower. ", "definitions": "A solution energy is that of putting one guest atom in the crystal, in the lowest form found, and is positive where that costs energy. It's static unless it has the zero-point energies, of the guest and the gas alone. At a vacancy the guest may take the empty site or lie beside it, and the removed atom joins its own pure element (face-centred cubic Ni; diamond-cubic Si), so those energies are lower in a crystal that is poor in that element, and the sites are not for one equilibrium. A binding energy is that gained when an interstitial guest meets a vacancy that is already there. A solubility is the guests per host atom in equilibrium with 1 bar of each named gas, for an ideal gas and guests that don't meet. Above about −2 it only says how far the guest's activity must fall for the solution to be dilute, and any compound that the guest forms with the host would cap it. Values at a temperature count the guest's own harmonic vibrations and its equivalent places, but not the host's vibrations, expansion, melting or changes of phase, which can be worth a decade or two. A relaxation volume is the defect's swelling of the crystal at a fixed shape: the rise in the cell's pressure times its volume, over the bulk modulus for an even scaling of the perfect crystal. A free crystal's can differ much where the crystal is anisotropic or its atoms shift under pressure, and a small one even in sign. The strain energy is roughly what the even swelling would release, and hasn't been taken off.", "known_errors": "We found no sound measurement for this sort of guest and host, so these values are unchecked. In tests, a still finer mesh moved solution and binding energies by up to 0.07 eV (6%) in eight cases, harder datasets at 600 eV by up to 0.04 eV (1%) in six, and a self-consistent density moved five solution energies by up to 0.03 eV (1%). Seventeen metals' vacancies were within 3% of a second program's. The fine mesh's own correction can be 0.6 eV (20 to 60%), so the other methods, which borrow it, aren't wholly independent. The cell's size wasn't tested. Relaxation volumes come from the coarse mesh, and were up to 12% off for five interstitials, and probably about 20% for copper's vacancy, though one doubtful test gave 50%.", "host": {"name": "NiSi₂", "structure": "fluorite", "space_group": "Fm-3m (225)", "r²SCAN lattice constants, Å": [5.385, 5.385, 5.385], "r²SCAN bulk modulus, under a uniform stretch with no relaxation, GPa": 159, "supercell": "192 sites, about 15 Å or more from their images", "formation energy, eV per atom": {"r²SCAN": -0.35, "r²SCAN+rVV10": -0.36, "PBEsol": -0.45, "RPBE": -0.31}, "r²SCAN mean Bader charges, e": {"Ni": -1.01, "Si": 0.51}}, "forms": {"as an interstitial": {"solution energy, eV": {"from O₂ gas": {"static": {"r²SCAN": -1.01, "r²SCAN+rVV10": -1.07, "PBEsol": -0.99, "RPBE": -0.66}, "with zero-point energies": {"r²SCAN": -0.96, "r²SCAN+rVV10": -1.02, "PBEsol": -0.94, "RPBE": -0.61}}, "from H₂O, leaving H₂": {"static": {"r²SCAN": 1.48, "r²SCAN+rVV10": 1.42, "PBEsol": 1.65, "RPBE": 1.71}, "with zero-point energies": {"r²SCAN": 1.27, "r²SCAN+rVV10": 1.21, "PBEsol": 1.45, "RPBE": 1.51}}}, "agreement": "r²SCAN, r²SCAN+rVV10, PBEsol and RPBE put the static solution energy from O₂ gas from -1.07 to -0.66 eV, a spread of 41% of r²SCAN's value.", "log₁₀ of the solubility in this form": {"under O₂": {"100 °C": {"r²SCAN": 9.2, "r²SCAN+rVV10": 10.0, "PBEsol": 8.9, "RPBE": 4.4}, "400 °C": {"r²SCAN": 3.3, "r²SCAN+rVV10": 3.7, "PBEsol": 3.1, "RPBE": 0.6}, "800 °C": {"r²SCAN": 0.6, "r²SCAN+rVV10": 0.9, "PBEsol": 0.5, "RPBE": -1.1}}, "under H₂O and H₂": {"100 °C": {"r²SCAN": -19.1, "r²SCAN+rVV10": -18.3, "PBEsol": -21.5, "RPBE": -22.4}, "400 °C": {"r²SCAN": -11.3, "r²SCAN+rVV10": -10.8, "PBEsol": -12.6, "RPBE": -13.1}, "800 °C": {"r²SCAN": -7.5, "r²SCAN+rVV10": -7.2, "PBEsol": -8.3, "RPBE": -8.6}}}, "r²SCAN's lowest form": {"form": "The guest lies 1.39 Å from the nearest site, which is one of Si.", "guest's nearest atoms' distances, Å": {"Si": [1.67, 1.67], "Ni": [1.9]}, "guest's Bader charge, e": -1.62, "guest's Bader volume, Å³": 10.8, "quanta of the guest's vibrations, meV": [24, 78, 98], "relaxation volume, Å³": 13.0, "strain energy of the fixed cell, eV": 0.03, "atoms around the guest (x y z from it, Å)": "Si 0.52 -1.49 -0.52; Si 0.52 1.49 -0.52; Ni -1.34 0.00 1.34; Ni 1.84 0.00 -1.84; Si -2.52 1.37 -0.17; Si 0.17 1.37 2.52; Si -2.52 -1.37 -0.17; Si 0.17 -1.37 2.52; Ni -1.10 -2.66 -1.56; Ni 1.56 -2.66 1.10; Ni -1.10 2.66 -1.56; Ni 1.56 2.66 1.10; Si 0.29 -1.34 -2.99; Si 2.99 -1.34 -0.29; Si 0.29 1.34 -2.99; Si 2.99 1.34 -0.29"}}, "at the Ni vacancy": {"lone vacancy's formation energy, eV": {"r²SCAN": 2.5, "r²SCAN+rVV10": 2.49, "PBEsol": 2.39, "RPBE": 2.21}, "solution energy, with the making of the vacancy, eV": {"from O₂ gas": {"static": {"r²SCAN": 0.39, "r²SCAN+rVV10": 0.31, "PBEsol": 0.37, "RPBE": 0.57}, "with zero-point energies": {"r²SCAN": 0.43, "r²SCAN+rVV10": 0.35, "PBEsol": 0.41, "RPBE": 0.61}}, "from H₂O, leaving H₂": {"static": {"r²SCAN": 2.88, "r²SCAN+rVV10": 2.8, "PBEsol": 3.0, "RPBE": 2.93}, "with zero-point energies": {"r²SCAN": 2.67, "r²SCAN+rVV10": 2.58, "PBEsol": 2.8, "RPBE": 2.73}}}, "binding energy, eV": {"static": {"r²SCAN": 1.1, "r²SCAN+rVV10": 1.11, "PBEsol": 1.03, "RPBE": 0.98}, "with zero-point energies": {"r²SCAN": 1.11, "r²SCAN+rVV10": 1.12, "PBEsol": 1.04, "RPBE": 0.99}}, "agreement": "r²SCAN, r²SCAN+rVV10, PBEsol and RPBE put the static binding energy from 0.98 to 1.11 eV, a spread of 12% of r²SCAN's value.", "log₁₀ of the vacancies per host atom that would trap half of the guests": {"100 °C": {"r²SCAN": -15.5, "r²SCAN+rVV10": -15.6, "PBEsol": -14.6, "RPBE": -13.9}, "400 °C": {"r²SCAN": -8.8, "r²SCAN+rVV10": -8.9, "PBEsol": -8.4, "RPBE": -8.0}, "800 °C": {"r²SCAN": -5.8, "r²SCAN+rVV10": -5.8, "PBEsol": -5.5, "RPBE": -5.2}}, "in r²SCAN": {"form": "The guest lies 1.33 Å from the nearest site, which is one of Ni. Site with no atom of its own within 0.7 Å: Ni (1.3 Å from the guest).", "guest's nearest atoms' distances, Å": {"Si": [1.66, 1.66]}, "guest's Bader charge, e": -1.67, "guest's Bader volume, Å³": 11.8, "quanta of the guest's vibrations, meV": [23, 64, 94], "relaxation volume, Å³": 3.6, "strain energy of the fixed cell, eV": 0.0, "atoms around the guest (x y z from it, Å)": "Si -1.43 -0.53 0.66; Si 1.43 -0.53 0.66; Si 1.39 -0.26 -2.27; Si -1.39 -0.26 -2.27; Ni 0.00 -1.88 2.03; Si 1.33 2.41 0.42; Si -1.33 2.41 0.42; Ni 2.68 -1.65 -0.87; Ni -2.68 -1.65 -0.87; Si -1.33 2.20 -2.08; Si 1.33 2.20 -2.08; Ni 2.64 1.01 1.78; Ni -2.64 1.01 1.78; Si -1.35 -3.05 0.51; Si 1.35 -3.05 0.51; Si -1.34 -0.36 3.20; Si 1.34 -0.36 3.20"}}, "at the Si vacancy": {"lone vacancy's formation energy, eV": {"r²SCAN+rVV10": 0.32, "PBEsol": 0.8, "RPBE": 0.68}, "solution energy, with the making of the vacancy, eV": {"from O₂ gas": {"static": {"r²SCAN": -1.0, "r²SCAN+rVV10": -1.02, "PBEsol": -0.58, "RPBE": -0.42}, "with zero-point energies": {"r²SCAN": -0.97, "r²SCAN+rVV10": -1.0, "PBEsol": -0.55, "RPBE": -0.39}}, "from H₂O, leaving H₂": {"static": {"r²SCAN": 1.49, "r²SCAN+rVV10": 1.47, "PBEsol": 2.06, "RPBE": 1.95}, "with zero-point energies": {"r²SCAN": 1.26, "r²SCAN+rVV10": 1.24, "PBEsol": 1.83, "RPBE": 1.73}}}, "binding energy, eV": {"static": {"r²SCAN": 0.24, "r²SCAN+rVV10": 0.27, "PBEsol": 0.39, "RPBE": 0.44}, "with zero-point energies": {"r²SCAN": 0.26, "r²SCAN+rVV10": 0.3, "PBEsol": 0.42, "RPBE": 0.47}}, "log₁₀ of the vacancies per host atom that would trap half of the guests": {"100 °C": {"r²SCAN": -3.9, "r²SCAN+rVV10": -4.4, "PBEsol": -6.0, "RPBE": -6.6}, "400 °C": {"r²SCAN": -2.4, "r²SCAN+rVV10": -2.7, "PBEsol": -3.6, "RPBE": -3.9}, "800 °C": {"r²SCAN": -1.7, "r²SCAN+rVV10": -1.9, "PBEsol": -2.4, "RPBE": -2.7}}, "in r²SCAN": {"form": "The guest lies 1.16 Å from the nearest site, which is one of Si. Site with no atom of its own within 0.7 Å: Si (1.2 Å from the guest).", "guest's nearest atoms' distances, Å": {"Si": [1.63], "Ni": [2.04, 2.04]}, "guest's Bader charge, e": -1.39, "guest's Bader volume, Å³": 11.9, "quanta of the guest's vibrations, meV": [17, 47, 85], "relaxation volume, Å³": -2.4, "strain energy of the fixed cell, eV": 0.0, "atoms around the guest (x y z from it, Å)": "Si 1.63 0.00 0.00; Ni 0.17 -1.43 1.43; Ni 0.17 1.43 -1.43; Si -1.18 2.68 0.00; Si -1.18 0.00 -2.68; Si -1.18 0.00 2.68; Si -1.18 -2.68 0.00; Si 1.53 -0.03 2.71; Si 1.53 -2.71 0.03; Si 1.53 2.71 -0.03; Si 1.53 0.03 -2.71; Ni -2.54 -1.40 -1.40; Ni -2.54 1.40 1.40; Ni 2.86 1.33 1.33; Ni 2.86 -1.33 -1.33"}}}, "run_times": ["a perfect crystal, relaxed in r²SCAN in VASP, 4 runs (1 to 3 atoms): 63 to 167 s each on 32 vCPUs (AMD EPYC, Intel Xeon).", "a perfect crystal, relaxed in PBEsol in VASP, 3 runs (1 to 3 atoms): 35 to 43 s each on 32 vCPUs (AMD EPYC, Intel Xeon).", "a perfect crystal, relaxed in RPBE in VASP, 3 runs (1 to 3 atoms): 33 to 74 s each on 32 vCPUs (AMD EPYC, Intel Xeon).", "a perfect crystal, relaxed in r²SCAN+rVV10 in VASP, 3 runs (1 to 3 atoms): 77 to 194 s each on 32 vCPUs (AMD EPYC, Intel Xeon).", "a reference gas, relaxed in r²SCAN in VASP, with its vibrations, 3 runs (2 to 3 atoms): 197 to 478 s each on 16 vCPUs (AMD EPYC).", "a reference gas, relaxed in PBEsol in VASP, with its vibrations, 3 runs (2 to 3 atoms): 195 to 297 s each on 16 vCPUs (AMD EPYC, Intel Xeon).", "a reference gas, relaxed in RPBE in VASP, with its vibrations, 3 runs (2 to 3 atoms): 90 to 297 s each on 16 vCPUs (AMD EPYC, Intel Xeon).", "a reference gas, relaxed in r²SCAN+rVV10 in VASP, with its vibrations, 3 runs (2 to 3 atoms): 550 to 1,077 s each on 16 vCPUs (AMD EPYC).", "single points in r²SCAN and r²SCAN+rVV10 in VASP, with Bader charges by critic2, and r²SCAN's levels on the fine mesh, 7 runs (191 to 193 atoms): 5,683 to 15,180 s each on 32 vCPUs (AMD EPYC, Intel Xeon).", "a PBEsol single point in VASP, on the coarse mesh, 7 runs (191 to 193 atoms): 1,613 to 2,627 s each on 16 vCPUs (AMD EPYC, Intel Xeon).", "a RPBE single point in VASP, on the coarse mesh, 7 runs (191 to 193 atoms): 2,536 to 4,806 s each on 16 vCPUs (AMD EPYC, Intel Xeon).", "a search with a learned potential, with no result as it ran out of memory, 5 runs: 31 to 180 s each on 8 vCPUs (AMD EPYC, Intel Xeon).", "a search for forms and paths with the learned potential PET-MAD-S 1.6, which only proposes structures (193 atoms): 6,471 s on 32 vCPUs (AMD EPYC).", "a search for forms and paths with the learned potential PET-OMAD-S 1.0, which only proposes structures (193 atoms): 7,519 s on 8 vCPUs (AMD EPYC).", "the choice of the next runs, with any further paths from the learned potential PET-MAD-S 1.6, 4 runs: 2 s each on 4 vCPUs (AMD EPYC, Intel Xeon).", "a r²SCAN single point in VASP, to screen a proposed structure, 23 runs (191 to 193 atoms): 1,691 to 4,942 s each on 16 vCPUs (AMD EPYC, Intel Xeon).", "a r²SCAN relaxation in VASP, with the guest's force constants, 6 runs (192 to 193 atoms): 4,045 to 33,394 s each on 32 vCPUs (AMD EPYC, Intel Xeon).", "a r²SCAN search for a saddle in VASP, with the guest's force constants and a descent to its ends (193 atoms): 12,370 s on 32 vCPUs (AMD EPYC).", "PBEsol single points in VASP, with and without spin, 4 runs (192 to 193 atoms): 5,043 to 7,837 s each on 16 vCPUs (AMD EPYC, Intel Xeon).", "a search with a learned potential, with no result as it ran out of memory, 2 runs: 79 to 99 s each on 4 vCPUs (AMD EPYC).", "a search for single sites' forms with the learned potential PET-MAD-S 1.6, which only proposes structures, 2 runs (191 atoms): 343 to 388 s each on 16 vCPUs (Intel Xeon).", "a search for single sites' forms with the learned potential PET-OMat-S 1.0, which only proposes structures, 2 runs (191 atoms): 324 to 372 s each on 4 vCPUs (AMD EPYC).", "a r²SCAN relaxation in VASP, 2 runs (191 atoms): 2,583 to 3,665 s each on 32 vCPUs (AMD EPYC, Intel Xeon).", "a search for the guest's forms at a vacancy with the learned potential PET-MAD-S 1.6, which only proposes structures, 4 runs (192 atoms): 496 to 1,004 s each on 32 vCPUs (AMD EPYC).", "a search for the guest's forms at a vacancy with the learned potential PET-OMAD-S 1.0, which only proposes structures, 2 runs (192 atoms): 298 to 478 s each on 8 vCPUs (AMD EPYC)."]}